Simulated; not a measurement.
{"formula": "Fr5Pt3N3", "space_group": "P-62m", "property": "Bader charges", "method": {"name": "r²SCAN+rVV10, with Bader's analysis of the density", "program": "our DFT code", "known_error": "In our tests on over 100 crystals, our DFT code's and VASP's mean charges of an element differed by 0.01 e in the median, and by about 0.3 e at most, in perchlorates, where our DFT code's match a calculation with all the electrons."}, "notes": ["A Bader charge is not an oxidation state: in a salt it's usually smaller, and in an alloy it also counts how the atoms share the space.", "Our own script averages the atoms' charges, and gives any maximum of the density on a bond between two like atoms of a non-metal or metalloid to those atoms.", "Electrons between the atoms, as in an electride, count as an atom's unless the density has a maximum there.", "The values leave out spin–orbit coupling.", "The remaining notes are on the crystal's structure and ground state.", "Nearly all the compounds of Fr from which the hull is built are copies of like elements' compounds, so a missing competing phase is likelier than usual."], "structure": {"cell": {"a": 10.167, "c": 3.762}, "sites": [["Fr", "2c", "1/3", "2/3", 0], ["Fr", "3f", 0.2609, 0, 0], ["Pt", "3g", 0.6328, 0, 0.5], ["N", "3f", 0.6323, 0, 0]], "relaxed_in": "r²SCAN+rVV10", "starting_structure": "a guess, made by putting other elements into another crystal's structure, with its cell estimated from like compounds, by learned potentials and a fit to DFT's volumes"}, "values": {"mean_charges_e": {"Fr": 0.74, "Pt": -0.12, "N": -1.11}, "mean_basin_volumes_Å3": {"Fr": 38.9, "Pt": 32.7, "N": 14.2}}, "ground_state": {"method": "r²SCAN+rVV10", "program": "our DFT code", "energy_above_hull_meV_per_atom": 0, "magnetic_order": "none"}, "run_times": {"this_property": ["Our DFT code, r²SCAN+rVV10 single point with Bader charges (11 atoms, 325 k-points, spin-polarised): 72 s on 16 vCPUs (Intel Xeon)."]}}